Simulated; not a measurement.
{"material": "Fm-3m YP(100) on Fd-3m Si(100)", "family": "metals on semiconductors and insulators", "design": {"substrate": "Si", "film": "YP", "fit": 1}, "method": "One abrupt interface between two stoichiometric slabs in vacuum, at 0 K, with the film strained to the substrate. Indices are on the axes of each space group's standard setting. Each crystal was relaxed beforehand in r²SCAN+rVV10 in VASP. The learned potential PET-MAD ranked its faces and endings, and with D3 chose the arrangement, and but for magnetic metals and some other magnets set the film's thinning and inner displacements and each slab's far face, which DFT holds as they are. r²SCAN+rVV10 in our DFT code (PAW, 480 eV, dipole correction) relaxed up to 6 Å on each side of the interface, and the same atoms of each slab alone, for up to three pairs of endings. The values are those of the pair with the highest work of separation less the cost of its two cuts, which is the potential's less what the bare slabs gain in DFT. Band edges are those of the unstrained bulk crystals in HSE06, plus any spin–orbit shift from r²SCAN in VASP, lined up by the atoms' potentials in each slab's middle, and followed to the interface along any field there.", "check_against_measurements": {"summary": "The barriers were compared with published measurements on 249 pairs, whatever face was measured and with a pair's two barriers related by its measured gap, and were 0.45 eV off for electrons and 0.53 for holes (root mean square), with the largest misses on wide gaps. Their differences between two substrates under one metal beat predicting none, though for electrons only narrowly without the gaps of over 5 eV, but those between two metals on one substrate didn't: they were 0.44 eV off against 0.38, though 70% of those measured at 0.2 eV or more had the right sign. The works were compared with those of 62 pairs, mostly from liquid drops on ceramics or glass and then raised by 28% (the median by which the solid metals' calculated surface energies exceed their liquids' measured surface tensions), and were 0.76 J/m² too high on average, most of all on nitrides, SiC and diamond, and their differences were worse than predicting none (1.04 against 0.54 J/m²). The dipole is unchecked. Where two metals' barriers were calculated to differ by 0.65 eV or more, the measured difference was typically a third of that, so a ranking of metals is the calculation's, and may not hold in real contacts. The 25 electron barriers that were calculated at 0.6 eV or less, with 1.5 eV or more for holes, were 0.5 eV too low on average. About a fifth of the library was added after this comparison: most of its magnets, ordered alloys and semimetals, every crystal of over 24 atoms, and those with Pr, Nd or a noble gas. Eleven electron barriers with those metals, seven of them Cr's, were then 0.77 eV off, or 0.43 without Cr on BN, which was 2.2 eV too low. Three more were stopped unfinished.", "properties": {"electron barrier": {"bar": "missed, with an error in a change of substrate of 0.63 eV, against a bar of 0.40 and 1.31 for predicting no change", "least_change_taken_as_resolved": "0.65 eV"}, "hole barrier": {"bar": "missed, with an error in a change of substrate of 0.80 eV, against a bar of 0.40 and 1.71 for predicting no change", "least_change_taken_as_resolved": "0.8 eV"}}, "failed": {"a barrier's change between two metals on one substrate": "an error of 0.44 eV, against a bar of 0.40 and 0.38 for predicting no change", "work of separation": "an error in a change of 1.04 J/m², against a bar of 0.45 and 0.54 for predicting no change"}}, "known_limit": "Against measurements of liquid metals on crystals with a gap, this method's works of separation did worse than predicting no change. They are those of ideal, clean faces, and can be many times the measured ones, above all on diamond, SiC and nitrides. Our DFT code often warns that a k-mesh, which is shifted off Γ, lacks the crystal's symmetry. For 107 bulk crystals with that warning, the HSE06 gaps were within 0.1 eV of VASP's. Its effect on the slabs is untested.", "warnings": ["Nothing tests how far the two crystals would react in time, or whether this interface could be grown. Other faces, endings or oxygen contents can give very different values."], "caution": "Some of these results are doubtful; see the notes after them.", "substrate": {"formula": "Si", "space_group": "Fd-3m", "lattice_lengths_A": [5.431, 5.431, 5.431], "face": "(100)", "cells_in_the_ending": 1, "outer_planes_before_relaxing": "Si, Si at 1.4 Å, Si at 2.7 Å", "hse06_gap_eV": 1.12, "r2scan_rvv10_gap_without_spin_orbit_coupling_eV": 0.72, "spin_orbit_coupling_included": false, "bare_ionisation_energy_eV": 5.29, "bare_electron_affinity_eV": 4.18}, "film": {"formula": "YP", "space_group": "Fm-3m", "lattice_lengths_A": [5.67, 5.67, 5.67], "face": "(100)", "cells_in_the_ending": 1, "outer_planes_before_relaxing": "YP, YP at 2.8 Å", "on_the_relaxed_bare_face": "each element's outermost atom lies at a depth of 0.0 Å for P and 0.1 Å for Y", "note": "The lattice lengths are the unstrained crystal's, and the bare levels the strained film's.", "bare_work_function_eV": 4.05}, "fit": "9 cells of YP(100) on 10 of Si(100), with [01-1] along [01-2], in 147.5 Å² and 280 atoms; the film is strained by +1.0% and +1.0% in the plane and +0.0% along its normal", "values": {"electron_barrier_eV": 0.44, "hole_barrier_eV": 0.67, "work_of_separation_J_per_m2": 1.25, "shortest_distance_across_A": 2.29, "interface_dipole_eV": -0.58}, "standard_errors": {"electron_barrier_eV": 0.08, "hole_barrier_eV": 0.08, "interface_dipole_eV": 0.08}, "definitions": {"electron_barrier_eV": "The substrate's conduction edge less the Fermi level.", "hole_barrier_eV": "The Fermi level less the substrate's valence edge.", "work_of_separation_J_per_m2": "The energy to part the interface into two relaxed slabs, with the film still strained.", "shortest_distance_across_A": "The shortest distance between an atom of the substrate and one of the film.", "interface_dipole_eV": "How far joining raises the film's levels against the substrate's, from where a common vacuum level puts them.", "standard_errors": "Rough allowances for tied endings, a field in a slab, charge in r²SCAN's bands or a semimetal's gap on the k-mesh. They aren't statistical, and leave out the method's own error."}, "search": ["the learned potential PET-MAD, with D3's dispersion, relaxed 32 placings, and has a work of separation of 1.25 J/m² for this one", "Si ends, before relaxing and in one cell of its face, in Si, Si at 1.4 Å, Si at 2.7 Å", "YP ends, before relaxing and in one cell of its face, in YP, YP at 2.8 Å", "the far face of Si, away from the interface, is capped with hydrogen, which the count of atoms includes"], "other_endings": [], "bonding": "shortest distance across 2.29 Å (P–Si, the film's atom first); contacts within 1.17 times their covalent radii and 0.7 Å of both atoms' shortest: P–Si 4.1 per nm² at 2.29–2.46 Å, Y–Si 5.4 per nm² at 2.76–3.47 Å", "structure": {"cell_A": [[3.84, 11.521, 0.0], [-11.521, 3.84, 0.0], [0.0, 0.0, 50.4]], "symbols": "Si Si Si Si Si Si Si Si Si Si Si Si Si Si Si Si Si H H Si Si Si Si Si Si Si Si Si Si Si Si Si Si Si Si Si H H Si Si Si Si Si Si Si Si Si Si Si Si Si Si Si Si Si H H Si Si Si Si Si Si Si Si Si Si Si Si Si Si Si Si Si H H Si Si Si Si Si Si Si Si Si Si Si Si Si Si Si Si Si H H Si Si Si Si Si Si Si Si Si Si Si Si Si Si Si Si Si H H Si Si Si Si Si Si Si Si Si Si Si Si Si Si Si Si Si H H Si Si Si Si Si Si Si Si Si Si Si Si Si Si Si Si Si H H Si Si Si Si Si Si Si Si Si Si Si Si Si Si Si Si Si H H Si Si Si Si Si Si Si Si Si Si Si Si Si Si Si Si Si H H Y P Y P Y P Y P Y P Y P Y P Y P Y P Y P Y P Y P Y P Y P Y P Y P Y P Y P Y P Y P Y P Y P Y P Y P Y P Y P Y P Y P Y P Y P Y P Y P Y P Y P Y P Y P Y P Y P Y P Y P Y P Y P Y P Y P Y P", "substrate_atoms": 190, "positions_from_the_learned_potential_A": [[-5.76, 6.06, 8.28], [-7.68, 5.74, 9.57], [-7.68, 3.82, 10.92], [-5.76, 3.84, 12.28], [-5.76, 5.76, 13.63], [-7.68, 5.76, 14.99], [-7.68, 3.84, 16.35], [-5.76, 3.84, 17.71], [-5.76, 5.76, 19.07], [-7.68, 5.76, 20.42], [-7.68, 3.84, 21.78], [-5.76, 3.84, 23.14], [-5.76, 5.76, 24.5], [-7.71, 5.74, 25.93], [-7.67, 3.7, 27.22], [-5.7, 3.79, 28.5], [-6.23, 5.74, 29.6], [-5.77, 7.53, 8.05], [-5.76, 5.5, 6.9], [-5.76, 9.9, 8.28], [-7.68, 9.58, 9.57], [-7.68, 7.66, 10.92], [-5.76, 7.68, 12.28], [-5.76, 9.6, 13.63], [-7.68, 9.6, 14.99], [-7.68, 7.68, 16.35], [-5.76, 7.68, 17.71], [-5.76, 9.6, 19.07], [-7.68, 9.6, 20.42], [-7.68, 7.68, 21.78], [-5.76, 7.68, 23.14], [-5.76, 9.6, 24.5], [-7.71, 9.57, 25.82], [-7.76, 7.74, 27.28], [-5.75, 7.7, 28.45], [-5.18, 9.62, 29.63], [-5.77, 11.37, 8.05], [-5.76, 9.34, 6.9], [-5.76, 13.74, 8.28], [-7.68, 13.42, 9.57], [-7.68, 11.5, 10.92], [-5.76, 11.52, 12.28], [-5.76, 13.44, 13.63], [-7.68, 13.44, 14.99], [-7.68, 11.52, 16.35], [-5.76, 11.52, 17.71], [-5.76, 13.44, 19.07], [-7.68, 13.44, 20.42], [-7.68, 11.52, 21.78], [-5.76, 11.52, 23.14], [-5.76, 13.44, 24.5], [-7.69, 13.43, 25.9], [-7.76, 11.43, 27.2], [-5.81, 11.51, 28.46], [-6.53, 13.25, 29.88], [-9.61, 3.69, 8.05], [-5.76, 13.18, 6.9], [-1.92, 6.06, 8.28], [-3.84, 5.74, 9.57], [-3.84, 3.82, 10.92], [-1.92, 3.84, 12.28], [-1.92, 5.76, 13.63], [-3.84, 5.76, 14.99], [-3.84, 3.84, 16.35], [-1.92, 3.84, 17.71], [-1.92, 5.76, 19.07], [-3.84, 5.76, 20.42], [-3.84, 3.84, 21.78], [-1.92, 3.84, 23.14], [-1.92, 5.76, 24.5], [-3.82, 5.79, 25.8], [-3.83, 3.89, 27.12], [-1.96, 3.89, 28.51], [-1.41, 5.82, 29.75], [-1.93, 7.53, 8.05], [-1.92, 5.5, 6.9], [-1.92, 9.9, 8.28], [-3.84, 9.58, 9.57], [-3.84, 7.66, 10.92], [-1.92, 7.68, 12.28], [-1.92, 9.6, 13.63], [-3.84, 9.6, 14.99], [-3.84, 7.68, 16.35], [-1.92, 7.68, 17.71], [-1.92, 9.6, 19.07], [-3.84, 9.6, 20.42], [-3.84, 7.68, 21.78], [-1.92, 7.68, 23.14], [-1.92, 9.6, 24.5], [-3.84, 9.63, 25.87], [-3.8, 7.67, 27.19], [-1.93, 7.83, 28.67], [-2.75, 9.88, 29.84], [-1.93, 11.37, 8.05], [-1.92, 9.34, 6.9], [-5.76, 2.22, 8.28], [-3.84, 13.42, 9.57], [-3.84, 11.5, 10.92], [-1.92, 11.52, 12.28], [-5.76, 1.92, 13.63], [-3.84, 13.44, 14.99], [-3.84, 11.52, 16.35], [-1.92, 11.52, 17.71], [-5.76, 1.92, 19.07], [-3.84, 13.44, 20.42], [-3.84, 11.52, 21.78], [-1.92, 11.52, 23.14], [-5.76, 1.92, 24.5], [-3.85, 13.46, 25.75], [-3.86, 11.64, 27.15], [-1.94, 11.64, 28.5], [-5.13, 1.96, 29.87], [-5.77, 3.69, 8.05], [-1.92, 13.18, 6.9], [-9.6, 6.06, 8.28], [-0.0, 1.9, 9.57], [-7.68, 15.34, 10.92], [-9.6, 3.84, 12.28], [-9.6, 5.76, 13.63], [0.0, 1.92, 14.99], [0.0, 0.0, 16.35], [-9.6, 3.84, 17.71], [-9.6, 5.76, 19.07], [0.0, 1.92, 20.42], [-11.52, 3.84, 21.78], [-9.6, 3.84, 23.14], [-9.6, 5.76, 24.5], [0.02, 1.9, 25.85], [-11.47, 3.87, 27.26], [-9.55, 3.71, 28.67], [-8.62, 5.54, 29.87], [-9.61, 7.53, 8.05], [-9.6, 5.5, 6.9], [1.92, 6.06, 8.28], [-0.0, 5.74, 9.57], [0.0, 3.82, 10.92], [-9.6, 7.68, 12.28], [1.92, 5.76, 13.63], [0.0, 5.76, 14.99], [-0.0, 3.84, 16.35], [-9.6, 7.68, 17.71], [-9.6, 9.6, 19.07], [0.0, 5.76, 20.42], [0.0, 3.84, 21.78], [-9.6, 7.68, 23.14], [1.92, 5.76, 24.5], [0.01, 5.75, 25.95], [0.04, 3.74, 27.29], [-9.63, 7.6, 28.84], [0.96, 5.75, 29.88], [1.91, 7.53, 8.05], [-9.6, 9.34, 6.9], [1.92, 9.9, 8.28], [-0.0, 9.58, 9.57], [0.0, 7.66, 10.92], [1.92, 7.68, 12.28], [1.92, 9.6, 13.63], [0.0, 9.6, 14.99], [-0.0, 7.68, 16.35], [1.92, 7.68, 17.71], [1.92, 9.6, 19.07], [0.0, 9.6, 20.42], [0.0, 7.68, 21.78], [1.92, 7.68, 23.14], [1.92, 9.6, 24.5], [0.01, 9.59, 25.82], [-0.02, 7.78, 27.28], [1.9, 7.65, 28.68], [2.47, 9.63, 29.86], [1.91, 11.37, 8.05], [1.92, 9.34, 6.9], [-1.92, 2.22, 8.28], [-3.84, 1.9, 9.57], [0.0, 11.5, 10.92], [1.92, 11.52, 12.28], [-1.92, 1.92, 13.63], [-3.84, 1.92, 14.99], [-0.0, 11.52, 16.35], [1.92, 11.52, 17.71], [-1.92, 1.92, 19.07], [-3.84, 1.92, 20.42], [0.0, 11.52, 21.78], [1.92, 11.52, 23.14], [-1.92, 1.92, 24.5], [-3.83, 1.9, 25.86], [0.0, 11.46, 27.21], [1.94, 11.55, 28.57], [-2.42, 1.98, 29.83], [-1.93, 3.69, 8.05], [-1.92, 1.66, 6.9], [-1.04, 8.49, 43.38], [1.52, 9.77, 43.5], [1.52, 9.77, 40.66], [-1.04, 8.49, 40.63], [-1.04, 8.49, 37.82], [1.52, 9.77, 37.82], [1.53, 9.76, 34.99], [-1.01, 8.47, 34.93], [-1.15, 8.34, 32.13], [1.53, 9.73, 31.95], [0.24, 12.33, 43.38], [-1.04, 2.09, 43.5], [-1.04, 2.09, 40.66], [0.24, 12.33, 40.63], [0.24, 12.33, 37.82], [-1.04, 2.09, 37.82], [-1.09, 2.11, 35.0], [0.22, 12.29, 34.98], [0.1, 12.34, 32.24], [-1.18, 2.08, 31.84], [-2.32, 4.65, 43.38], [0.24, 5.93, 43.5], [0.24, 5.93, 40.66], [-2.32, 4.65, 40.63], [-2.32, 4.65, 37.82], [0.24, 5.93, 37.82], [0.28, 5.92, 35.0], [-2.29, 4.65, 35.0], [-2.41, 4.69, 32.23], [0.41, 5.93, 32.14], [-8.72, 11.05, 43.38], [-6.16, 12.33, 43.5], [-6.16, 12.33, 40.66], [-8.72, 11.05, 40.63], [-8.72, 11.05, 37.82], [-6.16, 12.33, 37.82], [-6.15, 12.38, 35.0], [-8.69, 11.09, 34.97], [-8.64, 11.0, 32.23], [-6.11, 12.47, 32.02], [-7.44, 14.9, 43.38], [-8.72, 4.65, 43.5], [-8.72, 4.65, 40.66], [-7.44, 14.89, 40.63], [-7.44, 14.89, 37.82], [-8.72, 4.65, 37.82], [-8.72, 4.68, 35.0], [-7.46, 14.93, 34.96], [-7.48, 14.96, 32.24], [-8.77, 4.7, 32.05], [-10.0, 7.21, 43.38], [-7.44, 8.49, 43.5], [-7.44, 8.49, 40.66], [-10.0, 7.21, 40.63], [-10.0, 7.21, 37.82], [-7.44, 8.49, 37.82], [-7.46, 8.49, 35.02], [-10.04, 7.19, 34.96], [-9.94, 7.27, 32.17], [-7.47, 8.49, 32.22], [-4.88, 9.77, 43.38], [-2.32, 11.05, 43.5], [-2.32, 11.05, 40.66], [-4.88, 9.77, 40.63], [-4.88, 9.77, 37.82], [-2.32, 11.05, 37.82], [-2.33, 11.0, 34.99], [-4.9, 9.81, 35.07], [-4.91, 9.69, 32.36], [-2.35, 10.86, 32.01], [-3.6, 13.61, 43.38], [-4.88, 3.37, 43.5], [-4.88, 3.37, 40.66], [-3.6, 13.61, 40.63], [-3.6, 13.61, 37.82], [-4.88, 3.37, 37.82], [-4.88, 3.36, 35.03], [-3.6, 13.6, 34.91], [-3.47, 13.63, 32.12], [-4.87, 3.44, 32.29], [-6.16, 5.93, 43.38], [-3.6, 7.21, 43.5], [-3.6, 7.21, 40.66], [-6.16, 5.93, 40.63], [-6.16, 5.93, 37.82], [-3.6, 7.21, 37.82], [-3.59, 7.21, 35.04], [-6.18, 5.93, 35.09], [-6.14, 5.97, 32.38], [-3.66, 7.21, 32.28]], "relaxed_positions_A": [[-5.76, 6.06, 8.28], [-7.68, 5.74, 9.57], [-7.68, 3.82, 10.92], [-5.76, 3.84, 12.28], [-5.76, 5.76, 13.63], [-7.68, 5.76, 14.99], [-7.68, 3.84, 16.35], [-5.76, 3.84, 17.71], [-5.76, 5.76, 19.07], [-7.68, 5.76, 20.42], [-7.68, 3.84, 21.78], [-5.76, 3.84, 23.14], [-5.76, 5.76, 24.5], [-7.7, 5.74, 25.94], [-7.67, 3.71, 27.23], [-5.7, 3.79, 28.53], [-6.26, 5.75, 29.61], [-5.77, 7.53, 8.05], [-5.76, 5.5, 6.9], [-5.76, 9.9, 8.28], [-7.68, 9.58, 9.57], [-7.68, 7.66, 10.92], [-5.76, 7.68, 12.28], [-5.76, 9.6, 13.63], [-7.68, 9.6, 14.99], [-7.68, 7.68, 16.35], [-5.76, 7.68, 17.71], [-5.76, 9.6, 19.07], [-7.68, 9.6, 20.42], [-7.68, 7.68, 21.78], [-5.76, 7.68, 23.14], [-5.76, 9.6, 24.5], [-7.71, 9.56, 25.81], [-7.75, 7.74, 27.28], [-5.75, 7.7, 28.46], [-5.18, 9.63, 29.63], [-5.77, 11.37, 8.05], [-5.76, 9.34, 6.9], [-5.76, 13.74, 8.28], [-7.68, 13.42, 9.57], [-7.68, 11.5, 10.92], [-5.76, 11.52, 12.28], [-5.76, 13.44, 13.63], [-7.68, 13.44, 14.99], [-7.68, 11.52, 16.35], [-5.76, 11.52, 17.71], [-5.76, 13.44, 19.07], [-7.68, 13.44, 20.42], [-7.68, 11.52, 21.78], [-5.76, 11.52, 23.14], [-5.76, 13.44, 24.5], [-7.7, 13.43, 25.89], [-7.76, 11.43, 27.18], [-5.81, 11.5, 28.44], [-6.52, 13.24, 29.89], [-9.61, 3.69, 8.05], [-5.76, 13.18, 6.9], [-1.92, 6.06, 8.28], [-3.84, 5.74, 9.57], [-3.84, 3.82, 10.92], [-1.92, 3.84, 12.28], [-1.92, 5.76, 13.63], [-3.84, 5.76, 14.99], [-3.84, 3.84, 16.35], [-1.92, 3.84, 17.71], [-1.92, 5.76, 19.07], [-3.84, 5.76, 20.42], [-3.84, 3.84, 21.78], [-1.92, 3.84, 23.14], [-1.92, 5.76, 24.5], [-3.82, 5.79, 25.8], [-3.84, 3.88, 27.12], [-1.96, 3.9, 28.5], [-1.45, 5.84, 29.75], [-1.93, 7.53, 8.05], [-1.92, 5.5, 6.9], [-1.92, 9.9, 8.28], [-3.84, 9.58, 9.57], [-3.84, 7.66, 10.92], [-1.92, 7.68, 12.28], [-1.92, 9.6, 13.63], [-3.84, 9.6, 14.99], [-3.84, 7.68, 16.35], [-1.92, 7.68, 17.71], [-1.92, 9.6, 19.07], [-3.84, 9.6, 20.42], [-3.84, 7.68, 21.78], [-1.92, 7.68, 23.14], [-1.92, 9.6, 24.5], [-3.84, 9.63, 25.88], [-3.82, 7.67, 27.18], [-1.95, 7.83, 28.65], [-2.77, 9.88, 29.83], [-1.93, 11.37, 8.05], [-1.92, 9.34, 6.9], [-5.76, 2.22, 8.28], [-3.84, 13.42, 9.57], [-3.84, 11.5, 10.92], [-1.92, 11.52, 12.28], [-5.76, 1.92, 13.63], [-3.84, 13.44, 14.99], [-3.84, 11.52, 16.35], [-1.92, 11.52, 17.71], [-5.76, 1.92, 19.07], [-3.84, 13.44, 20.42], [-3.84, 11.52, 21.78], [-1.92, 11.52, 23.14], [-5.76, 1.92, 24.5], [-3.84, 13.46, 25.76], [-3.85, 11.64, 27.15], [-1.93, 11.65, 28.52], [-5.08, 1.96, 29.9], [-5.77, 3.69, 8.05], [-1.92, 13.18, 6.9], [-9.6, 6.06, 8.28], [-0.0, 1.9, 9.57], [-7.68, 15.34, 10.92], [-9.6, 3.84, 12.28], [-9.6, 5.76, 13.63], [0.0, 1.92, 14.99], [0.0, 0.0, 16.35], [-9.6, 3.84, 17.71], [-9.6, 5.76, 19.07], [0.0, 1.92, 20.42], [-11.52, 3.84, 21.78], [-9.6, 3.84, 23.14], [-9.6, 5.76, 24.5], [0.02, 1.91, 25.84], [-11.48, 3.86, 27.25], [-9.57, 3.72, 28.68], [-8.62, 5.54, 29.87], [-9.61, 7.53, 8.05], [-9.6, 5.5, 6.9], [1.92, 6.06, 8.28], [-0.0, 5.74, 9.57], [0.0, 3.82, 10.92], [-9.6, 7.68, 12.28], [1.92, 5.76, 13.63], [0.0, 5.76, 14.99], [0.0, 3.84, 16.35], [-9.6, 7.68, 17.71], [-9.6, 9.6, 19.07], [0.0, 5.76, 20.42], [0.0, 3.84, 21.78], [-9.6, 7.68, 23.14], [1.92, 5.76, 24.5], [0.01, 5.76, 25.95], [0.04, 3.75, 27.29], [-9.62, 7.59, 28.82], [0.94, 5.75, 29.89], [1.91, 7.53, 8.05], [-9.6, 9.34, 6.9], [1.92, 9.9, 8.28], [-0.0, 9.58, 9.57], [0.0, 7.66, 10.92], [1.92, 7.68, 12.28], [1.92, 9.6, 13.63], [0.0, 9.6, 14.99], [0.0, 7.68, 16.35], [1.92, 7.68, 17.71], [1.92, 9.6, 19.07], [0.0, 9.6, 20.42], [0.0, 7.68, 21.78], [1.92, 7.68, 23.14], [1.92, 9.6, 24.5], [0.02, 9.59, 25.82], [-0.03, 7.77, 27.28], [1.9, 7.65, 28.67], [2.45, 9.64, 29.88], [1.91, 11.37, 8.05], [1.92, 9.34, 6.9], [-1.92, 2.22, 8.28], [-3.84, 1.9, 9.57], [0.0, 11.5, 10.92], [1.92, 11.52, 12.28], [-1.92, 1.92, 13.63], [-3.84, 1.92, 14.99], [0.0, 11.52, 16.35], [1.92, 11.52, 17.71], [-1.92, 1.92, 19.07], [-3.84, 1.92, 20.42], [0.0, 11.52, 21.78], [1.92, 11.52, 23.14], [-1.92, 1.92, 24.5], [-3.83, 1.9, 25.86], [-0.0, 11.46, 27.2], [1.93, 11.55, 28.57], [-2.41, 1.99, 29.83], [-1.93, 3.69, 8.05], [-1.92, 1.66, 6.9], [-1.04, 8.51, 43.39], [1.52, 9.79, 43.51], [1.52, 9.78, 40.67], [-1.04, 8.5, 40.64], [-1.04, 8.5, 37.83], [1.52, 9.78, 37.83], [1.53, 9.76, 35.03], [-1.0, 8.48, 34.93], [-1.15, 8.34, 32.13], [1.52, 9.74, 31.97], [0.24, 12.35, 43.39], [-1.04, 2.11, 43.51], [-1.04, 2.1, 40.67], [0.24, 12.35, 40.64], [0.24, 12.34, 37.83], [-1.04, 2.1, 37.83], [-1.08, 2.11, 35.04], [0.23, 12.3, 34.99], [0.11, 12.36, 32.27], [-1.16, 2.1, 31.83], [-2.32, 4.67, 43.39], [0.24, 5.95, 43.51], [0.24, 5.94, 40.67], [-2.32, 4.66, 40.64], [-2.32, 4.66, 37.83], [0.24, 5.94, 37.83], [0.26, 5.92, 35.03], [-2.28, 4.66, 35.01], [-2.4, 4.71, 32.26], [0.42, 5.93, 32.17], [-8.72, 11.07, 43.39], [-6.16, 12.35, 43.51], [-6.16, 12.34, 40.67], [-8.72, 11.07, 40.64], [-8.72, 11.06, 37.83], [-6.16, 12.34, 37.83], [-6.14, 12.38, 35.04], [-8.69, 11.09, 34.97], [-8.62, 11.01, 32.24], [-6.09, 12.47, 32.02], [-7.44, 14.91, 43.39], [-8.72, 4.67, 43.51], [-8.72, 4.66, 40.67], [-7.44, 14.91, 40.64], [-7.44, 14.9, 37.83], [-8.72, 4.66, 37.83], [-8.72, 4.69, 35.04], [-7.46, 14.93, 34.95], [-7.47, 14.97, 32.25], [-8.76, 4.71, 32.05], [-10.0, 7.23, 43.39], [-7.44, 8.51, 43.51], [-7.44, 8.5, 40.67], [-10.0, 7.22, 40.64], [-10.0, 7.22, 37.83], [-7.44, 8.5, 37.83], [-7.44, 8.5, 35.04], [-10.04, 7.2, 34.97], [-9.91, 7.29, 32.2], [-7.46, 8.5, 32.21], [-4.88, 9.79, 43.39], [-2.32, 11.07, 43.51], [-2.32, 11.06, 40.67], [-4.88, 9.78, 40.64], [-4.88, 9.78, 37.83], [-2.32, 11.06, 37.83], [-2.33, 11.01, 35.01], [-4.9, 9.82, 35.07], [-4.89, 9.68, 32.37], [-2.35, 10.88, 32.03], [-3.6, 13.63, 43.39], [-4.88, 3.39, 43.51], [-4.88, 3.38, 40.67], [-3.6, 13.63, 40.64], [-3.6, 13.62, 37.83], [-4.88, 3.38, 37.83], [-4.89, 3.37, 35.04], [-3.6, 13.61, 34.92], [-3.45, 13.65, 32.15], [-4.85, 3.46, 32.28], [-6.16, 5.95, 43.39], [-3.6, 7.23, 43.51], [-3.6, 7.22, 40.67], [-6.16, 5.94, 40.64], [-6.16, 5.94, 37.83], [-3.6, 7.22, 37.83], [-3.58, 7.21, 35.06], [-6.18, 5.93, 35.09], [-6.11, 5.99, 32.39], [-3.64, 7.21, 32.26]], "largest_force_eV_per_A": 0.054}, "notes_on_the_results": {"warnings": ["Alone, the slab of Si has states deep in its gap, as a face that isn't fully reconstructed does. Its bare levels, the dipole and the work may therefore be far from a real surface's, and so may the line-up where the crystals hardly bond.", "YP has few states at its Fermi level, which its faces, strain or doping can therefore move, and it's calculated without spin–orbit coupling. On this k-mesh its slab shows a gap of 0.15 eV, within which that level is unsure, and the standard errors allow half of it."]}, "run_times": ["structure search with the learned potential PET-MAD and D3 (280 atoms): 722 s on 16 vCPUs (AMD EPYC).", "r²SCAN+rVV10 potentials and edges of a bulk crystal in our DFT code (2 atoms): 5 s on 16 vCPUs (Intel Xeon).", "HSE06 band edges of a bulk crystal in our DFT code (2 atoms): 6 s on 16 vCPUs (Intel Xeon).", "r²SCAN+rVV10 relaxation of a slab in our DFT code, 3 runs (90 to 280 atoms): 48 to 405 s each on 16 vCPUs (AMD EPYC).", "r²SCAN+rVV10 single point of a slab in our DFT code (280 atoms): 923 s on 60 vCPUs (Intel Xeon).", "r²SCAN+rVV10 single point of a slab in our DFT code, 2 runs (90 to 190 atoms): 42 to 210 s each on 16 vCPUs (AMD EPYC)."]}